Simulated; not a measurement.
{"formula": "Y2S3", "space_group": "P2_1/m", "property": "Bader charges", "method": {"name": "r²SCAN, with Bader's analysis of the density", "program": "our DFT code", "known_error": "In our tests on over 100 crystals, our DFT code's and VASP's mean charges of an element differed by 0.01 e in the median, and by about 0.3 e at most, in perchlorates, where our DFT code's match a calculation with all the electrons."}, "notes": ["Sites are numbered by element in the order of the structure's list, and are given only where an element's atoms differ by 0.05 e or more.", "A Bader charge is not an oxidation state: in a salt it's usually smaller, and in an alloy it also counts how the atoms share the space.", "Our own script averages the atoms' charges, and gives any maximum of the density on a bond between two like atoms of a non-metal or metalloid to those atoms.", "The remaining notes are on the crystal's structure and ground state.", "A crystal with this formula and space group has been made, but this one began from another, predicted structure, and needn't have the same arrangement of atoms.", "The gap in r²SCAN is typically 20 to 30% too narrow, by our tests."], "caution": "The crystal's structure or ground state is in some doubt; see the notes after the results.", "values": {"mean_charges_e": {"Y": 2.04, "S": -1.36}, "charges_of_unlike_sites_e": {"S1": -1.35, "S2": -1.38, "S3": -1.33, "S4": -1.38, "S5": -1.34, "S6": -1.39}, "mean_basin_volumes_Å3": {"Y": 14.5, "S": 29.1}}, "structure": {"cell": {"a": 11.019, "b": 3.946, "c": 11.288, "beta": 108.66}, "sites": [["Y", "2e", 0.0441, 0.25, 0.1899], ["Y", "2e", 0.1612, 0.25, 0.5838], ["Y", "2e", 0.4327, 0.25, 0.3315], ["Y", "2e", 0.6826, 0.25, 0.0036], ["S", "2e", 0.1106, 0.25, 0.9622], ["S", "2e", 0.3984, 0.25, 0.5634], ["S", "2e", 0.477, 0.25, 0.1128], ["S", "2e", 0.7452, 0.25, 0.7768], ["S", "2e", 0.8094, 0.25, 0.2509], ["S", "2e", 0.9185, 0.25, 0.5982]], "relaxed_in": "r²SCAN", "starting_structure": "a guess, made by putting other elements into another crystal's structure, and relaxing or resizing it with learned potentials"}, "ground_state": {"method": "r²SCAN", "program": "our DFT code", "energy_above_hull_meV_per_atom": 16, "magnetic_order": "none"}, "notes_on_the_results": {"notes": ["The remaining notes are on the crystal's structure and ground state.", "The crystal lies 16 meV per atom above another structure of this formula, one built by analogy with a form of Tm₂S₃, in space group Ia-3."]}, "run_times": {"this_property": ["Our DFT code, r²SCAN single point with Bader charges (20 atoms, 90 k-points): 13 s on 16 vCPUs (Intel Xeon)."]}}